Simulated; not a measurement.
{"title": "Diffusion of Mg through NbSi₂, as an interstitial", "series": ["Guests in NbSi₂, between the sites", "Mg in silicides, between the sites"], "method": "Plane-wave PAW DFT in our DFT code, in a neutral periodic cell of the ideal crystal, of fixed size, at 0 K, with no zero-point energy or spin–orbit coupling. The learned potential PET-OMat-S 1.0 proposed starting structures, and gives none of the values. r²SCAN relaxed them with quicker settings: a 2×2×2 k-mesh, a smearing of 0.2 eV, coarser grids, larger cores for a host's late metals, and plane waves that fade out around 390 eV. r²SCAN's energies are single points at those structures, on a 5×5×5 mesh (interpolated from a coarser one) with that cutoff at 390 eV and a search for lower electronic and magnetic states, and are extrapolated from a smearing of 0.1 eV to none. PBEsol, RPBE and optB86b-vdW gave single points on the coarse mesh, with spin only where r²SCAN has moments and with those structures stretched to each one's own lattice, and take r²SCAN's correction for the mesh.", "search": "The potential found 11 forms and tried 69 paths between them. r²SCAN then made 11 relaxations, screened the saddles that could matter by single points, and made 7 climbing-image elastic bands, from bent starts. No saddle's vibrations were calculated. The search lets the guest push out a host atom that stays near, but adds no other defect to the ideal crystal. This is diffusion through the perfect lattice, while in a real film grain boundaries are often much faster.", "definitions": "The migration barrier is the highest saddle of the lowest path found on which the guest can travel without end, over the defect's lowest form. The highest saddle over the guest's own element is the solution energy plus the barrier. The guest comes from hexagonal close-packed Mg. A relaxation volume is by how much the defect would swell the crystal at a fixed shape (which the bulk modulus also assumes), and directions are on the conventional cell's three axes.", "known_errors": "Interstitials' barriers in compounds haven't been checked against measurements. In tests, a final mesh 1.6 times as dense moved 9 barriers by 0.01 eV on average (0.4% of their size, and 0.03 eV at most), and 21 vacancies' formation energies by 0.03 eV on average (1.4% of their size, and 0.13 eV at most). Cells of twice the size moved 14 barriers by 0.09 eV on average (3.0% of their size, and 0.39 eV at most), and 12 vacancies' formation energies by 0.07 eV on average (2.3% of their size, and 0.29 eV at most). VASP in our DFT code's place moved 7 barriers by 0.01 eV on average (0.3% of their size, and 0.02 eV at most), and 4 vacancies' formation energies by 0.01 eV on average (0.3% of their size, and 0.02 eV at most). The search can miss a lower path or form. Of 53 routes that a test searched again, twice as hard and with other potentials, 4 ended with a saddle or a resting form over 0.1 eV lower, and 2 with one that much higher, by up to 23% of the barrier. ", "host": {"name": "NbSi₂", "structure": "CrSi₂ type", "space_group": "P6_222 (180)", "r²SCAN lattice constants, Å": [4.795, 4.795, 6.582], "r²SCAN bulk modulus, GPa": 185, "supercell": "162 sites, at least 13.16 Å from their images", "formation energy, eV per atom": {"r²SCAN": -0.54, "PBEsol": -0.66, "RPBE": -0.53, "optB86b-vdW": -0.53}, "r²SCAN mean Bader charges, e": {"Nb": 0.9, "Si": -0.45}, "r²SCAN chemical potentials, in eV from the pure elements'": {"Nb-rich": {"Nb": 0.0, "Si": -0.8}, "Si-rich": {"Nb": -1.61, "Si": 0.0}}}, "values": {"migration barrier, eV": {"r²SCAN": 1.01, "PBEsol": 0.93, "RPBE": 0.93, "optB86b-vdW": 0.96}, "solution energy, eV": {"r²SCAN": 4.41, "PBEsol": 4.64, "RPBE": 4.42, "optB86b-vdW": 4.33}, "highest saddle over the guest's own element, eV": {"r²SCAN": 5.42, "PBEsol": 5.57, "RPBE": 5.34, "optB86b-vdW": 5.3}, "directions": "That barrier is for travel along [0 0 1] or any equivalent.", "migration barrier in all three dimensions, eV": {"r²SCAN": 1.27, "PBEsol": 1.12, "RPBE": 1.14, "optB86b-vdW": 1.12}, "agreement": "r²SCAN, PBEsol, RPBE and optB86b-vdW put the migration barrier from 0.93 to 1.01 eV, a spread of 8% of r²SCAN's value."}, "rates": {"about": "Each is log₁₀ of a rate in s⁻¹, as ν exp(−E/kT) with that functional's energy. ν is 3.5 THz, the frequency in a sine-shaped well of the limiting hop's r²SCAN height, length and mass. That leaves out the entropy and the number of equivalent hops, which can add two or more decades, and an error of 0.1 eV is 0.75 decades at 400 °C.", "one interstitial's passages over the highest saddle": {"100 °C": {"r²SCAN": -1.1, "PBEsol": -0.0, "RPBE": 0.1, "optB86b-vdW": -0.5}, "400 °C": {"r²SCAN": 5.0, "PBEsol": 5.6, "RPBE": 5.6, "optB86b-vdW": 5.3}, "800 °C": {"r²SCAN": 7.8, "PBEsol": 8.2, "RPBE": 8.2, "optB86b-vdW": 8.0}}}, "the lowest form, in r²SCAN": {"form": "The guest is on a site of Si, 0.49 Å from its centre. An atom of Si (2.3 Å from the guest) lies off the sites, 2.21 Å from an atom of Si.", "guest's nearest atoms' distances, Å": {"Si": [2.32, 2.56, 2.61, 2.71, 2.85], "Nb": [2.55, 2.61, 2.8, 2.94]}, "guest's moment, μB": 0.0, "relaxation volume, Å³": 22.8, "atoms around the guest (x y z from it, Å)": "Si 1.61 -0.92 -1.40; Nb 0.38 1.38 2.11; Si 0.43 -1.51 2.02; Si -2.16 -1.44 -0.28; Nb -2.20 1.38 -0.24; Si 0.27 2.69 -0.20; Nb -0.86 -0.85 -2.52; Si -2.08 -0.10 1.95; Nb 0.35 -2.90 -0.24; Nb 2.79 1.28 -0.23; Si -0.84 2.00 -2.41; Si 2.63 -0.07 2.02; Si 1.76 0.90 -2.67; Si 3.19 -1.38 0.08"}, "the highest saddle, in r²SCAN": {"on a hop in which": "the guest moves 1.72 Å, an atom of Si moves 1.56 Å and an atom of Si moves 1.56 Å", "guest's nearest atoms' distances, Å": {"Si": [2.36, 2.36, 2.58, 2.58, 2.93, 2.93], "Nb": [2.58, 2.58]}, "guest's Bader charge, e": 1.54, "guest's Bader volume, Å³": 4.9, "guest's moment, μB": 0.0, "relaxation volume, Å³": 21.5, "atoms around the guest (x y z from it, Å)": "Si 1.60 -0.51 1.65; Si -1.24 1.14 -1.65; Si -1.70 -1.56 1.15; Si -0.50 -2.25 -1.15; Nb 2.17 -0.82 -1.12; Nb -1.79 1.47 1.12; Si 1.90 1.95 -1.08; Si 0.74 2.63 1.08; Nb 0.79 -2.87 1.10; Nb -2.87 -0.75 -1.10; Nb -0.41 -0.75 3.29; Nb -0.44 -0.73 -3.29"}, "path": {"about": "Energies here are r²SCAN's with the quicker settings, over form A, which is the lowest with the final ones. These hops can be repeated without end, and each round advances the guest by 2.19 Å along [0 0 1] on average.", "forms": {"A": {"energy, eV": 0.0, "form": "The guest is on a site of Si, 0.49 Å from its centre. An atom of Si (2.3 Å from the guest) lies off the sites, 2.21 Å from an atom of Si."}, "B": {"energy, eV": 0.44, "form": "The guest is on a site of Si, 0.1 Å from its centre. An atom of Si (3.9 Å from the guest) lies off the sites, 2.2 Å from an atom of Si."}, "C": {"energy, eV": 0.14, "form": "The guest is on a site of Si, 0.11 Å from its centre. An atom of Si (3.7 Å from the guest) lies off the sites, 2.22 Å from an atom of Si."}, "D": {"energy, eV": 0.47, "form": "The guest is on a site of Si, 0.46 Å from its centre. An atom of Si (2.3 Å from the guest) lies off the sites, 2.21 Å from an atom of Si."}}, "hops": [{"from": "A", "to": "B", "in which": "an atom of Si moves 1.41 Å and an atom of Si moves 1.27 Å", "top, eV": 0.54}, {"from": "B", "to": "C", "in which": "an atom of Si moves 1.37 Å and an atom of Si moves 1.25 Å", "top, eV": 0.6}, {"from": "C", "to": "D", "in which": "an atom of Si moves 1.4 Å and an atom of Si moves 1.34 Å", "top, eV": 0.69}, {"from": "D", "to": "D", "in which": "the guest moves 1.72 Å, an atom of Si moves 1.56 Å and an atom of Si moves 1.56 Å", "top, eV": 1.02}, {"from": "D", "to": "C", "in which": "an atom of Si moves 1.4 Å and an atom of Si moves 1.34 Å", "top, eV": 0.69}, {"from": "C", "to": "B", "in which": "an atom of Si moves 1.37 Å and an atom of Si moves 1.25 Å", "top, eV": 0.6}, {"from": "B", "to": "B", "in which": "an atom of Si moves 1.52 Å and an atom of Si moves 1.52 Å", "top, eV": 0.49}, {"from": "B", "to": "A", "in which": "an atom of Si moves 1.41 Å and an atom of Si moves 1.27 Å", "top, eV": 0.54}]}, "run_times": ["r²SCAN relaxation of the perfect supercell, in our DFT code (162 atoms): 75 s on 16 vCPUs (AMD EPYC).", "r²SCAN single points at the full cutoff, on the fine mesh with a search for lower electronic states, and on the coarse mesh, in our DFT code, 4 runs (162 to 163 atoms): 34 to 38 s each on one H100.", "single points in PBEsol, RPBE, optB86b-vdW, in our DFT code, 2 runs (162 to 163 atoms): 15 to 23 s each on one H100.", "relaxations of a reference crystal or molecule in each functional, in our DFT code, 8 runs (1 to 9 atoms): 5 to 38 s each on 8 vCPUs (AMD EPYC).", "a search for forms and paths with the learned potential PET-OMat-S 1.0, which only proposes structures (163 atoms): 1,336 s on 8 vCPUs (AMD EPYC).", "a stretch of the search for the lowest path, which is many r²SCAN relaxations and elastic bands, in our DFT code (163 atoms): 206 s on one H100."]}